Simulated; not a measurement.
{"material": "I-42d CuInS₂(110) on Fm-3m Mg₂Ge(110)", "family": "junctions of semiconductors and insulators", "design": {"substrate": "Mg2Ge", "film": "CuInS2", "fit": 1}, "method": "One abrupt interface between two stoichiometric slabs in vacuum, at 0 K, with the film strained to the substrate. Indices are on the axes of each space group's standard setting. Each crystal was relaxed beforehand in r²SCAN+rVV10 in VASP. The learned potential PET-MAD ranked its faces and endings, and with D3 chose the arrangement, and but for magnetic metals and some other magnets set the film's thinning and inner displacements and each slab's far face, which DFT holds as they are. r²SCAN+rVV10 in our DFT code (PAW, 480 eV, dipole correction) relaxed up to 6 Å on each side of the interface, and the same atoms of each slab alone, for up to three pairs of endings. The values are those of the pair with the highest work of separation less the cost of its two cuts, which is the potential's less what the bare slabs gain in DFT. Band edges are those of the unstrained bulk crystals in HSE06, plus any spin–orbit shift from r²SCAN in VASP, lined up by the atoms' potentials in each slab's middle, and followed to the interface along any field there.", "check_against_measurements": {"summary": "The valence offsets were compared with published measurements on 103 pairs, whatever face was measured, and the conduction offsets on 40, many of them derived from measured gaps. They were 0.91 and 0.93 eV off (root mean square). Half of the valence offsets were within 0.38 eV, but 19 missed by over 1 eV, and the worst by 3.9 eV. Sorted afterwards, those with a face that is said to be made neutral by a partly filled plane, or with a warning of a field, did no better than predicting no change, and those with a gap of over 6 eV were about 1.2 eV off. The work and the dipole are unchecked. About a fifth of the library was added after this comparison: most of its magnets, ordered alloys and semimetals, every crystal of over 24 atoms, and those with Pr, Nd or a noble gas.", "properties": {"valence offset": {"bar": "missed, with a mean error in a change of 0.92 eV, against a bar of 0.35 and 1.76 for predicting no change", "least_change_taken_as_resolved": "0.95 eV"}, "conduction offset": {"bar": "missed, with a mean error in a change of 0.70 eV, against a bar of 0.35 and 1.42 for predicting no change", "least_change_taken_as_resolved": "0.95 eV"}}}, "known_limit": "Our DFT code often warns that a k-mesh, which is shifted off Γ, lacks the crystal's symmetry. For 107 bulk crystals with that warning, the HSE06 gaps were within 0.1 eV of VASP's. Its effect on the slabs is untested.", "warnings": ["Nothing tests how far the two crystals would react in time, or whether this interface could be grown. Other faces, endings or oxygen contents can give very different values."], "caution": "Some of these results are doubtful; see the notes after them.", "substrate": {"formula": "Mg2Ge", "space_group": "Fm-3m", "lattice_lengths_A": [6.343, 6.343, 6.343], "face": "(110)", "cells_in_the_ending": 1, "outer_planes_before_relaxing": "Mg₂Ge, Mg₂Ge at 2.2 Å", "on_the_relaxed_bare_face": "each element's outermost atom lies at a depth of 0.0 Å for Ge and 0.1 Å for Mg", "hse06_gap_eV": 0.42, "r2scan_rvv10_gap_without_spin_orbit_coupling_eV": 0.39, "spin_orbit_coupling_included": true, "bare_ionisation_energy_eV": 4.12, "bare_electron_affinity_eV": 3.7}, "film": {"formula": "CuInS2", "space_group": "I-42d", "lattice_lengths_A": [5.497, 5.497, 11.102], "face": "(110)", "cells_in_the_ending": 1, "outer_planes_before_relaxing": "CuInS₂, CuInS₂ at 2.1 Å", "on_the_relaxed_bare_face": "each element's outermost atom lies at a depth of 0.0 Å for S, 0.7 Å for In and 0.8 Å for Cu", "note": "The lattice lengths are the unstrained crystal's, and the bare levels the strained film's.", "hse06_gap_eV": 1.19, "r2scan_rvv10_gap_without_spin_orbit_coupling_eV": 0.36, "spin_orbit_coupling_included": true, "bare_ionisation_energy_eV": 5.81, "bare_electron_affinity_eV": 4.62}, "fit": "2 cells of CuInS₂(110) on 3 of Mg₂Ge(110), with [1-10] along [1-1-2], in 85.3 Å² and 186 atoms; the film is strained by −0.1% and −1.1% in the plane and +0.8% along its normal", "values": {"valence_offset_eV": -1.03, "conduction_offset_eV": -0.27, "work_of_separation_J_per_m2": 1.05, "shortest_distance_across_A": 2.36, "interface_dipole_eV": 0.65, "alignment": "staggered (type II), with the lower conduction edge in CuInS₂ and the higher valence edge in Mg₂Ge"}, "standard_errors": {"valence_offset_eV": 0.2, "conduction_offset_eV": 0.2, "interface_dipole_eV": 0.2}, "definitions": {"valence_offset_eV": "The film's valence edge less the substrate's.", "conduction_offset_eV": "The film's conduction edge less the substrate's.", "work_of_separation_J_per_m2": "The energy to part the interface into two relaxed slabs, with the film still strained.", "shortest_distance_across_A": "The shortest distance between an atom of the substrate and one of the film.", "interface_dipole_eV": "How far joining raises the film's levels against the substrate's, from where a common vacuum level puts them.", "standard_errors": "Rough allowances for tied endings, a field in a slab, charge in r²SCAN's bands or a semimetal's gap on the k-mesh. They aren't statistical, and leave out the method's own error."}, "search": ["the learned potential PET-MAD, with D3's dispersion, relaxed 32 placings, and has a work of separation of 1.18 J/m² for this one", "Mg₂Ge ends, before relaxing and in one cell of its face, in Mg₂Ge, Mg₂Ge at 2.2 Å", "CuInS₂ ends, before relaxing and in one cell of its face, in CuInS₂, CuInS₂ at 2.1 Å"], "other_endings": [], "bonding": "shortest distance across 2.36 Å (S–Mg, the film's atom first); contacts within 1.17 times their covalent radii and 0.7 Å of both atoms' shortest: S–Mg 9.4 per nm² at 2.36–2.65 Å, S–Ge 1.2 per nm² at 2.38 Å, Cu–Ge 2.3 per nm² at 2.39–2.51 Å, Cu–Mg 4.7 per nm² at 2.60–2.86 Å, In–Ge 1.2 per nm² at 2.78 Å, In–Mg 3.5 per nm² at 2.88–3.27 Å", "structure": {"cell_A": [[4.485, 6.342, 0.0], [-8.97, 6.342, 0.0], [0.0, 0.0, 57.6]], "symbols": "Mg Mg Ge Mg Mg Ge Mg Mg Ge Mg Mg Ge Mg Mg Ge Mg Mg Ge Mg Mg Ge Mg Mg Ge Mg Mg Ge Mg Mg Ge Mg Mg Ge Mg Mg Ge Mg Mg Ge Mg Mg Ge Mg Mg Ge Mg Mg Ge Mg Mg Ge Mg Mg Ge Mg Mg Ge Mg Mg Ge Mg Mg Ge Mg Mg Ge Mg Mg Ge Mg Mg Ge Mg Mg Ge Mg Mg Ge Mg Mg Ge Mg Mg Ge Mg Mg Ge Mg Mg Ge S Cu In S S Cu In S S Cu In S S Cu In S S Cu In S S Cu In S S Cu In S S Cu In S S Cu In S S Cu In S S Cu In S S Cu In S S Cu In S S Cu In S S Cu In S S Cu In S S Cu In S S Cu In S S Cu In S S Cu In S S Cu In S S Cu In S S Cu In S S Cu In S", "substrate_atoms": 90, "positions_from_the_learned_potential_A": [[-4.48, 10.97, 6.89], [-4.48, 8.06, 6.88], [-2.24, 9.51, 6.79], [-2.24, 7.95, 9.04], [-2.24, 11.07, 9.04], [-4.48, 6.34, 9.01], [-4.48, 11.1, 11.3], [-4.48, 7.93, 11.3], [-2.24, 9.51, 11.3], [-2.24, 7.93, 13.55], [-6.73, 4.76, 13.55], [-4.48, 6.34, 13.55], [-4.48, 11.1, 15.79], [-4.48, 7.93, 15.79], [-2.24, 9.51, 15.79], [-2.24, 7.93, 18.03], [-2.24, 11.1, 18.03], [-4.48, 6.34, 18.03], [-4.48, 11.1, 20.27], [-4.48, 7.93, 20.27], [-2.24, 9.51, 20.27], [-2.23, 7.94, 22.53], [-6.71, 4.79, 22.54], [-4.46, 6.33, 22.54], [-4.56, 11.11, 24.75], [-4.52, 8.06, 24.67], [-2.23, 9.62, 24.72], [-2.46, 8.03, 26.86], [-6.73, 4.86, 27.06], [-4.89, 6.76, 27.02], [0.0, 4.63, 6.89], [0.0, 1.71, 6.88], [-6.73, 9.51, 6.79], [-6.73, 7.95, 9.04], [2.24, 4.73, 9.04], [0.0, 0.0, 9.01], [-0.0, 4.76, 11.3], [0.0, 1.59, 11.3], [2.24, 3.17, 11.3], [-6.73, 7.93, 13.55], [2.24, 4.76, 13.55], [0.0, 0.0, 13.55], [-0.0, 4.76, 15.79], [0.0, 1.59, 15.79], [2.24, 3.17, 15.79], [-6.73, 7.93, 18.03], [2.24, 4.76, 18.03], [0.0, 0.0, 18.03], [-0.0, 4.76, 20.27], [0.0, 1.59, 20.27], [2.24, 3.17, 20.27], [-6.74, 7.92, 22.51], [2.22, 4.73, 22.52], [4.47, 6.32, 22.46], [0.06, 4.82, 24.79], [0.02, 1.59, 24.67], [2.2, 3.16, 24.72], [-7.1, 8.4, 27.22], [0.62, 5.35, 29.0], [-8.87, 6.33, 26.81], [-4.48, 4.63, 6.89], [0.0, 8.06, 6.88], [-2.24, 3.17, 6.79], [-2.24, 1.61, 9.04], [-2.24, 4.73, 9.04], [0.0, 6.34, 9.01], [-4.48, 4.76, 11.3], [-0.0, 7.93, 11.3], [-2.24, 3.17, 11.3], [2.24, 7.93, 13.55], [-2.24, 4.76, 13.55], [0.0, 6.34, 13.55], [-4.48, 4.76, 15.79], [-0.0, 7.93, 15.79], [-2.24, 3.17, 15.79], [2.24, 7.93, 18.03], [-2.24, 4.76, 18.03], [0.0, 6.34, 18.03], [-4.48, 4.76, 20.27], [-0.0, 7.93, 20.27], [-2.24, 3.17, 20.27], [2.24, 7.9, 22.53], [-2.23, 4.72, 22.57], [-0.01, 6.34, 22.5], [-4.36, 4.84, 24.96], [-0.05, 8.0, 24.75], [-2.23, 3.1, 24.79], [2.11, 7.34, 27.05], [-1.5, 4.08, 27.22], [-0.37, 6.44, 26.88], [-0.68, 6.49, 50.68], [-5.47, 7.42, 50.0], [-3.37, 10.51, 50.08], [-5.36, 9.46, 50.81], [2.65, 6.25, 48.71], [-6.12, 10.24, 48.81], [-1.8, 7.26, 48.64], [0.57, 3.37, 48.5], [-5.12, 9.64, 46.8], [-0.69, 4.03, 46.69], [-5.17, 7.16, 46.68], [-0.77, 6.32, 46.56], [0.36, 3.13, 44.84], [0.43, 0.84, 44.73], [2.68, 4.01, 44.72], [2.73, 6.48, 44.61], [-0.63, 6.48, 42.88], [-5.18, 7.18, 42.77], [-0.68, 4.01, 42.77], [-5.24, 9.48, 42.65], [2.6, 6.31, 40.92], [2.67, 4.01, 40.81], [0.44, 0.83, 40.81], [0.49, 3.31, 40.69], [-5.12, 9.66, 38.97], [-0.69, 4.01, 38.85], [-5.17, 7.18, 38.85], [-0.76, 6.3, 38.73], [0.36, 3.13, 37.01], [0.43, 0.84, 36.89], [2.68, 4.01, 36.89], [2.73, 6.48, 36.77], [-0.63, 6.48, 35.05], [-5.18, 7.18, 34.93], [-0.68, 4.01, 34.93], [-5.24, 9.48, 34.82], [2.73, 6.22, 33.25], [2.72, 3.94, 32.89], [0.53, 0.81, 32.92], [0.5, 3.3, 32.83], [-5.13, 9.71, 31.01], [-0.78, 3.83, 30.98], [-5.08, 7.28, 30.89], [-0.71, 6.28, 31.06], [0.08, 3.05, 28.92], [0.37, 0.7, 29.08], [-5.23, 10.39, 28.34], [2.63, 6.48, 29.47], [-7.4, 6.49, 50.68], [1.26, 7.42, 50.0], [-1.13, 4.17, 50.08], [-3.12, 3.12, 50.81], [-4.07, 6.25, 48.71], [-3.87, 3.89, 48.81], [0.44, 0.92, 48.64], [-1.67, 9.71, 48.5], [-2.87, 3.3, 46.8], [-2.94, 10.37, 46.69], [1.56, 7.16, 46.68], [-7.5, 6.32, 46.56], [-1.88, 9.48, 44.84], [-1.81, 7.18, 44.73], [-4.05, 4.01, 44.72], [-4.0, 6.48, 44.61], [-7.36, 6.48, 42.88], [1.55, 7.18, 42.77], [-2.92, 10.35, 42.77], [-3.0, 3.13, 42.65], [-4.12, 6.31, 40.92], [-4.06, 4.01, 40.81], [-1.8, 7.18, 40.81], [-1.75, 9.66, 40.69], [-2.88, 3.31, 38.97], [-2.94, 10.35, 38.85], [1.56, 7.18, 38.85], [-7.49, 6.3, 38.73], [-1.88, 9.48, 37.01], [-1.81, 7.18, 36.89], [-4.05, 4.01, 36.89], [-4.0, 6.48, 36.77], [-7.36, 6.48, 35.05], [1.55, 7.18, 34.93], [-2.92, 10.35, 34.93], [-3.0, 3.13, 34.82], [-4.21, 6.34, 33.06], [-4.16, 4.07, 33.09], [-1.92, 7.21, 33.06], [-1.81, 9.67, 32.82], [-3.02, 3.44, 31.21], [-2.94, 10.32, 30.84], [1.54, 7.38, 31.46], [-7.38, 6.29, 30.84], [-1.93, 9.52, 28.93], [-1.5, 7.06, 29.04], [-3.85, 3.46, 28.74], [-3.74, 6.28, 29.01]], "relaxed_positions_A": [[-4.48, 10.97, 6.89], [-4.48, 8.06, 6.88], [-2.24, 9.51, 6.79], [-2.24, 7.95, 9.04], [-2.24, 11.07, 9.04], [-4.48, 6.34, 9.01], [-4.48, 11.1, 11.3], [-4.48, 7.93, 11.3], [-2.24, 9.51, 11.3], [-2.24, 7.93, 13.55], [-6.73, 4.76, 13.55], [-4.48, 6.34, 13.55], [-4.48, 11.1, 15.79], [-4.48, 7.93, 15.79], [-2.24, 9.51, 15.79], [-2.24, 7.93, 18.03], [-2.24, 11.1, 18.03], [-4.48, 6.34, 18.03], [-4.48, 11.1, 20.27], [-4.48, 7.93, 20.27], [-2.24, 9.51, 20.27], [-2.22, 7.94, 22.51], [-6.71, 4.79, 22.52], [-4.45, 6.34, 22.55], [-4.54, 11.06, 24.74], [-4.5, 8.05, 24.66], [-2.21, 9.64, 24.72], [-2.44, 8.07, 26.86], [-6.67, 4.88, 27.02], [-4.9, 6.9, 27.12], [0.0, 4.63, 6.89], [0.0, 1.71, 6.88], [-6.73, 9.51, 6.79], [-6.73, 7.95, 9.04], [2.24, 4.73, 9.04], [0.0, 0.0, 9.01], [0.0, 4.76, 11.3], [0.0, 1.59, 11.3], [2.24, 3.17, 11.3], [-6.73, 7.93, 13.55], [2.24, 4.76, 13.55], [0.0, 0.0, 13.55], [0.0, 4.76, 15.79], [0.0, 1.59, 15.79], [2.24, 3.17, 15.79], [-6.73, 7.93, 18.03], [2.24, 4.76, 18.03], [0.0, 0.0, 18.03], [0.0, 4.76, 20.27], [0.0, 1.59, 20.27], [2.24, 3.17, 20.27], [-6.75, 7.9, 22.51], [2.2, 4.73, 22.5], [4.44, 6.3, 22.48], [0.05, 4.81, 24.79], [-0.04, 1.59, 24.64], [2.18, 3.11, 24.74], [-7.11, 8.46, 27.29], [0.64, 5.38, 29.0], [-8.88, 6.24, 26.85], [-4.48, 4.63, 6.89], [0.0, 8.06, 6.88], [-2.24, 3.17, 6.79], [-2.24, 1.61, 9.04], [-2.24, 4.73, 9.04], [0.0, 6.34, 9.01], [-4.48, 4.76, 11.3], [0.0, 7.93, 11.3], [-2.24, 3.17, 11.3], [2.24, 7.93, 13.55], [-2.24, 4.76, 13.55], [0.0, 6.34, 13.55], [-4.48, 4.76, 15.79], [0.0, 7.93, 15.79], [-2.24, 3.17, 15.79], [2.24, 7.93, 18.03], [-2.24, 4.76, 18.03], [0.0, 6.34, 18.03], [-4.48, 4.76, 20.27], [0.0, 7.93, 20.27], [-2.24, 3.17, 20.27], [2.22, 7.91, 22.52], [-2.22, 4.73, 22.55], [-0.01, 6.34, 22.51], [-4.35, 4.85, 24.9], [-0.05, 8.0, 24.75], [-2.23, 3.11, 24.8], [2.12, 7.41, 27.08], [-1.5, 4.09, 27.24], [-0.37, 6.46, 26.89], [-0.67, 6.52, 50.71], [-5.46, 7.45, 50.02], [-3.37, 10.54, 50.11], [-5.36, 9.49, 50.84], [2.66, 6.27, 48.74], [-6.11, 10.26, 48.84], [-1.8, 7.29, 48.66], [0.57, 3.39, 48.52], [-5.11, 9.67, 46.83], [-0.69, 4.05, 46.72], [-5.16, 7.18, 46.71], [-0.76, 6.35, 46.59], [0.37, 3.16, 44.87], [0.43, 0.87, 44.75], [2.69, 4.03, 44.75], [2.74, 6.51, 44.64], [-0.63, 6.51, 42.91], [-5.17, 7.21, 42.79], [-0.68, 4.03, 42.79], [-5.24, 9.5, 42.68], [2.61, 6.33, 40.95], [2.68, 4.04, 40.84], [0.44, 0.86, 40.83], [0.49, 3.34, 40.72], [-5.11, 9.68, 38.99], [-0.69, 4.04, 38.88], [-5.16, 7.2, 38.88], [-0.75, 6.33, 38.76], [0.37, 3.16, 37.03], [0.43, 0.87, 36.92], [2.69, 4.03, 36.92], [2.74, 6.51, 36.8], [-0.63, 6.51, 35.07], [-5.17, 7.21, 34.96], [-0.68, 4.03, 34.96], [-5.24, 9.5, 34.84], [2.74, 6.25, 33.27], [2.71, 3.98, 32.91], [0.53, 0.84, 32.94], [0.51, 3.32, 32.86], [-5.14, 9.68, 31.02], [-0.75, 3.88, 31.0], [-5.08, 7.22, 30.91], [-0.71, 6.3, 31.08], [0.13, 3.07, 28.96], [0.38, 0.71, 29.08], [-5.05, 10.46, 28.51], [2.65, 6.51, 29.51], [-7.4, 6.52, 50.71], [1.27, 7.45, 50.02], [-1.13, 4.19, 50.11], [-3.12, 3.15, 50.84], [-4.07, 6.27, 48.74], [-3.87, 3.92, 48.84], [0.45, 0.95, 48.66], [-1.67, 9.74, 48.52], [-2.87, 3.32, 46.83], [-2.93, 10.4, 46.72], [1.56, 7.18, 46.71], [-7.49, 6.35, 46.59], [-1.88, 9.5, 44.87], [-1.81, 7.21, 44.75], [-4.04, 4.03, 44.75], [-3.99, 6.51, 44.64], [-7.36, 6.51, 42.91], [1.55, 7.21, 42.79], [-2.92, 10.38, 42.79], [-3.0, 3.16, 42.68], [-4.12, 6.33, 40.95], [-4.05, 4.04, 40.84], [-1.8, 7.2, 40.83], [-1.75, 9.68, 40.72], [-2.87, 3.34, 38.99], [-2.93, 10.38, 38.88], [1.57, 7.2, 38.88], [-7.48, 6.33, 38.76], [-1.88, 9.5, 37.03], [-1.81, 7.21, 36.92], [-4.04, 4.03, 36.92], [-3.99, 6.51, 36.8], [-7.36, 6.51, 35.07], [1.55, 7.21, 34.96], [-2.92, 10.38, 34.96], [-3.0, 3.16, 34.84], [-4.21, 6.35, 33.1], [-4.15, 4.07, 33.08], [-1.93, 7.22, 33.08], [-1.8, 9.67, 32.85], [-2.98, 3.46, 31.23], [-2.94, 10.31, 30.91], [1.52, 7.4, 31.5], [-7.39, 6.3, 30.86], [-1.95, 9.56, 28.93], [-1.47, 7.08, 29.06], [-3.86, 3.45, 28.75], [-3.69, 6.26, 29.07]], "largest_force_eV_per_A": 0.018}, "notes_on_the_results": {"warnings": ["In r²SCAN's narrower gaps the two crystals' bands overlap, so charge that passes between them may make the offsets too small.", "The joined cell has rearranged, moving an atom of Mg in Mg₂Ge by 2.6 Å and an atom of In in CuInS₂ by 1.4 Å, and another search could end elsewhere.", "The crystals have begun to react or mix, and the values include that. These atoms have lost at least half of their shortest bonds to their own crystal, and are bonded to the other: 1 Mg of Mg₂Ge (from Ge to S)."]}, "run_times": ["structure search with the learned potential PET-MAD and D3 (186 atoms): 356 s on 16 vCPUs (Intel Xeon).", "r²SCAN+rVV10 potentials and edges of a bulk crystal in our DFT code, 2 runs (3 to 8 atoms): 4 to 5 s each on 16 vCPUs (AMD EPYC).", "HSE06 band edges of a bulk crystal in our DFT code, 2 runs (3 to 8 atoms): 9 s each on 16 vCPUs (AMD EPYC).", "r²SCAN+rVV10 relaxation of a slab in our DFT code, 3 runs (90 to 186 atoms): 44 to 846 s each on 16 vCPUs (AMD EPYC, Intel Xeon).", "r²SCAN+rVV10 single point of a slab in our DFT code, 3 runs (90 to 186 atoms): 49 to 679 s each on 16 vCPUs (AMD EPYC, Intel Xeon)."]}